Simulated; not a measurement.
{"formula": "Fr3K2AgSb2", "space_group": "R-3m", "property": "relaxed structure and formation energy", "method": {"name": "r²SCAN+rVV10", "program": "dft", "known_error": "On compounds with a large volume per atom in our tests, it missed measured formation enthalpies by 0.06 eV per atom and volumes by 1.7% on average."}, "notes": ["A learned potential took the relaxation's first steps, and DFT finished it. No distortion of lower symmetry was looked for, except any that an order of spins or orbitals brings, so the crystal may be unstable against one.", "The values with spin–orbit coupling rest on a further run, with no atom moved. All the others leave it out.", "The hull is built from a list of measured and predicted phases of these elements, in the same method. Most of those were relaxed by a learned potential and then loosely by DFT, which in a few left the potential's cell as it was.", "A label such as Fr1 counts that element's sites, in the structure's order.", "Our list of phases has no other structure of this formula, so none was compared.", "Nearly all the compounds of Fr from which the hull is built are copies of like elements' compounds, so a missing competing phase is likelier than usual.", "Francium has no stable isotope, so this crystal is radioactive.", "The gap in r²SCAN+rVV10 is typically 20 to 30% too narrow, by our tests.", "With spin–orbit coupling a gap in r²SCAN+rVV10 is usually too narrow, so it needn't be nearer the real one than the gap without."], "structure": {"cell": {"a": 6.275, "c": 29.444}, "sites": [["Fr", "3a", 0, 0, 0], ["Fr", "6c", 0, 0, 0.1374], ["K", "6c", 0, 0, 0.2852], ["Ag", "3b", 0, 0, 0.5], ["Sb", "6c", 0, 0, 0.4084]], "relaxed_in": "r²SCAN+rVV10", "before_relaxation": {"source": "a guess, made by putting other elements into another crystal's structure, with its cell estimated from like compounds, by learned potentials and a fit to DFT's volumes", "space_group": "R-3m", "cell": {"a": 6.331, "c": 29.857}, "sites": [["Fr", "3a", 0, 0, 0], ["Fr", "6c", 0, 0, 0.1364], ["K", "6c", 0, 0, 0.285], ["Ag", "3b", 0, 0, 0.5], ["Sb", "6c", 0, 0, 0.4085]]}}, "values": {"formation_energy_eV_per_atom": -0.519, "energy_above_hull_meV_per_atom": 0, "band_gap_eV": 1.24, "gap_is_direct": false, "least_direct_gap_eV": 1.58, "density_g_per_cm3": 5.45, "volume_Å3_per_atom": 41.84, "magnetic_order": "none", "formation_energy_with_spin_orbit_eV_per_atom": -0.525, "band_gap_with_spin_orbit_eV": 1.09, "least_direct_gap_with_spin_orbit_eV": 1.43, "dimensions_of_bonding": 3, "is_polar": false, "nearest_neighbours_Å": {"Ag–Sb": 2.7, "K–Sb": 3.63, "Fr–Ag": 3.72, "Fr–K": 3.89}, "neighbours": {"Fr1": "6 K at 3.89 Å, 2 Fr at 4.05 Å and 6 Sb at 4.24 Å", "Fr2": "3 Ag at 3.72 Å, 4 Fr (3 at 4.01 and 1 at 4.05 Å), 3 Sb at 4.06 Å and 4 K (1 at 4.35 and 3 at 4.48 Å)", "K": "4 Sb (1 at 3.63 and 3 at 3.71 Å) and 7 Fr (3 at 3.89, 1 at 4.35 and 3 at 4.48 Å)", "Ag": "2 Sb at 2.70 Å (180° apart) and 6 Fr at 3.72 Å", "Sb": "1 Ag at 2.70 Å, 4 K (1 at 3.63 and 3 at 3.71 Å) and 6 Fr (3 at 4.06 and 3 at 4.24 Å) [3 more Fr at 5.08 Å]"}, "lowest_mixture_of_other_formulas": [{"formula": "FrK2Sb", "space_group": "Fm-3m", "share_of_atoms": 0.5, "formation_energy_eV_per_atom": -0.56, "structure_is_by_analogy": true}, {"formula": "Fr2AgSb", "space_group": "Cmcm", "share_of_atoms": 0.5, "formation_energy_eV_per_atom": -0.448, "structure_is_by_analogy": true}], "energy_above_that_mixture_meV_per_atom": -15}, "notes_on_the_results": {"notes": ["The formation energy is relative to bcc Fr (a calculated form, as the solid has never been made), bcc K, fcc Ag and rhombohedral Sb.", "The relaxed crystal is itself among the listed phases, one built by analogy with a form of Cs₃K₂AgSb₂.", "No moments survive from a start with parallel spins.", "The band gap is indirect, from a point near k = (0.27, 0, 1.04) to Γ. The least direct gap lies at a point near k = (0, 0.01, 0.12). Here k is in the reciprocal axes of the conventional cell."]}, "run_times": {"relaxation_and_ground_state": ["The learned potential PET-MAD, first guess at the structure, which DFT may not use (8 atoms): 12 s on 4 vCPUs (AMD EPYC).", "r²SCAN+rVV10 single point, 2 runs (8 atoms): 31 s (25 k-points) and 33 s (32 k-points, spin-polarised) on 4 vCPUs.", "r²SCAN+rVV10 relaxation (8 atoms, 32 k-points, 7 steps): 95 s on 4 vCPUs (AMD EPYC).", "r²SCAN+rVV10 relaxation (8 atoms, 108 k-points, 3 steps): 26 s on 16 vCPUs (Intel Xeon).", "r²SCAN+rVV10 single point with band energies, 4 runs (8 atoms, 32 k-points): from 20 s (bands at 15 k-points) to 53 s (bands at 40 k-points) on 4 vCPUs, summing to 2.1 min.", "r²SCAN+rVV10+SOC single point with band energies, 2 runs (8 atoms, 25 k-points): 58 s (bands at 10 k-points) and 93 s (with a search for the band edges over many further k-points) on 16 vCPUs.", "Together these used 67 vCPU-minutes."]}}